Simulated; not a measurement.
{"formula": "Ba4N2BrCl", "space_group": "R-3m", "property": "orbital make-up of the electronic states", "method": {"name": "r²SCAN+rVV10, with Löwdin's projections of the states", "program": "our DFT code", "known_error": "In our tests on 61 crystals, our DFT code and VASP agreed within 0.05 eV on a centre and 1 point on a share nine times in ten, but another choice of orbitals often changes a share by 10 to 60% of itself, and typically moves a centre by 0.1 eV, or by 0.3 for an early metal's d and 0.7 for a metal's p."}, "notes": ["Our DFT code projects the states on free atoms' orbitals, made orthogonal by Löwdin's method, and our own script averages over energy, so counts and shares are approximate.", "A shell's centre is the mean energy of the middle 80% of its filled states, over all its element's atoms, and its marks are the means around their 10% and 90% points. Its count includes its share of the bonds, so a formally empty shell has one too.", "What a shell has below the lowest energy that is counted, as in the 2s bands of N, O and F, is left out, so its count can be short.", "Energies are from the valence-band top, and states are counted down to −12 eV, or −17 for Ba 5p. A shell may have gaps between its marks, so its centre is a mean and needn't be a level. Weight in a distant band can pull a mark far out, and the centre too.", "The shares of the highest filled and the lowest empty state are means over any states that are degenerate with them. Those within 0.3 eV can differ, since a flatter band nearby can outweigh that state.", "The rest of the states lies in shells that aren't named, such as most elements' outer s, or in no orbital, as between the atoms. Most metals' empty p shells aren't projected on, so their neighbours' counts and shares take in part of that weight.", "The empty d shell of Ba is projected on for the shares, and not for the counts.", "The d shell of Ba is wide enough to take in part of the neighbours' states, so its weight in the filled states can be too high.", "These states are calculated without spin–orbit coupling, which would split Ba 5p and Br 4p.", "The remaining notes are on the crystal's structure and ground state.", "The gap in r²SCAN+rVV10 is typically 20 to 30% too narrow, by our tests."], "structure": {"cell": {"a": 4.092, "c": 46.367}, "sites": [["Ba", "6c", 0, 0, 0.1168], ["Ba", "6c", 0, 0, 0.3869], ["N", "6c", 0, 0, 0.2482], ["Br", "3a", 0, 0, 0], ["Cl", "3b", 0, 0, 0.5]], "relaxed_in": "r²SCAN+rVV10", "starting_structure": "a guess, made by putting other elements into another crystal's structure, and relaxing or resizing it with learned potentials"}, "values": {"filled_shells": {"Ba 5p": {"electrons_per_atom": 5.9, "centre_eV": -12.62, "lower_mark_eV": -13.6, "upper_mark_eV": -11.7}, "N 2p": {"electrons_per_atom": 4.8, "centre_eV": -0.49, "lower_mark_eV": -0.9, "upper_mark_eV": -0.2}, "Br 4p": {"electrons_per_atom": 5.7, "centre_eV": -4.14, "lower_mark_eV": -4.6, "upper_mark_eV": -3.5}, "Cl 3p": {"electrons_per_atom": 5.7, "centre_eV": -4.79, "lower_mark_eV": -5.1, "upper_mark_eV": -4.4}}, "shares_within_0.3_eV_of_the_valence_band_top_percent": {"N 2p": 73, "Ba 5d": 18, "Br 4p": 1, "Cl 3p": 1, "the rest": 8}, "shares_within_0.3_eV_of_the_conduction_band_bottom_percent": {"Ba 5d": 95, "N 2p": 1, "the rest": 4}, "shares_of_the_highest_filled_state_percent": {"N 2p": 76, "Ba 5d": 12, "Br 4p": 2, "Cl 3p": 2, "the rest": 8}, "shares_of_the_lowest_empty_state_percent": {"Ba 5d": 96, "the rest": 4}}, "ground_state": {"method": "r²SCAN+rVV10", "program": "our DFT code", "energy_above_hull_meV_per_atom": 4, "magnetic_order": "none"}, "notes_on_the_results": {"notes": ["The highest energy at which Ba 5p holds most of the states is −12.13 eV, and the next band begins 1.50 eV above that."]}, "run_times": {"this_property": ["Our DFT code, r²SCAN+rVV10 single point with density of states, 2 runs (8 atoms, 7×7×7 k-mesh, 16×16×16 k-mesh for the density of states): 70 to 73 s each on 16 vCPUs (Intel Xeon).", "Of these, the runs added for the analysis of the shells (methods run: r²SCAN+rVV10) used 19 vCPU-minutes.", "Of these, the runs added for the analysis of the band edges (methods run: r²SCAN+rVV10) used 19 vCPU-minutes.", "A calculation may also rest on runs that weren't added for it."]}}